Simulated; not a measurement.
{"material": "amorphous Ge₃₃Si₁₈Ga₇Se₄₂", "family": "chalcogenide glasses", "design": {"Ge": 33, "As": 0, "Sb": 0, "Si": 18, "Ga": 7, "chalcogens": {"Se": 100}}, "nominal_atomic_percent": {"Ge": 33, "Si": 18, "Ga": 7, "Se": 42.0}, "method": "One small cell of this glass, which a learned potential quenched from the melt. r²SCAN-D3 in the DFT code relaxed the atoms without spin, in a cell whose volume the potential had set, and HSE06 was run on the result. A gap lies between a cell's highest filled and lowest empty levels at Γ. The gap without tail states leaves about four orbitals per hundred atoms out of each band. The formation energy is from the elements' crystals, with no correction. The quench is many orders of magnitude faster than any real melt's, and the glass has no hydrogen or pores, so a deposited film may be denser or lighter. This composition may crystallise or unmix when it is really melted. In tests r²SCAN-D3 lowered the potential's resting cells by 20 to 75 meV/atom, so the potential's structures are approximate.", "check_against_measurements": "None of these values has been checked against measurements.", "atoms_in_the_cell": {"Ga": 6, "Ge": 26, "Se": 33, "Si": 14}, "shows_crystalline_order": false, "formation_energy_ev_per_atom": -0.148, "r2scan_gap_ev": 0.427, "r2scan_gap_without_tail_states_ev": 1.453, "hse06_gap_ev": 0.708, "hse06_gap_without_tail_states_ev": 1.847, "relaxation": {"converged": true, "steps": 12, "energy_change_ev": -1.266, "largest_force_left_ev_per_angstrom": 0.058}, "structure_from_the_learned_potential": {"cubic_cell_side_angstrom": 12.77, "positions_angstrom": {"Ga": [[8.057, 2.728, 9.488], [7.458, 12.33, 6.459], [4.588, 11.33, 10.693], [10.697, 6.788, 5.243], [7.75, 6.289, 9.898], [3.589, 11.789, 5.153]], "Ge": [[7.931, 10.997, 12.745], [5.191, 8.92, 10.676], [6.899, 2.321, 3.076], [8.446, 11.58, 2.46], [4.357, 2.658, 6.097], [2.073, 6.804, 3.87], [12.41, 7.393, 8.38], [3.944, 10.474, 1.287], [4.914, 7.183, 12.594], [10.03, 2.899, 0.834], [4.508, 4.186, 9.928], [1.639, 5.733, 8.382], [7.65, 9.523, 3.515], [5.652, 7.089, 2.244], [9.746, 7.027, 0.686], [5.123, 0.354, 6.538], [8.115, 7.255, 2.576], [0.792, 12.028, 2.99], [4.439, 5.778, 3.996], [10.441, 10.239, 6.002], [4.481, 3.318, 3.72], [4.486, 0.356, 8.957], [2.299, 3.133, 2.349], [2.658, 6.154, 12.69], [0.985, 7.622, 11.748], [9.852, 6.054, 11.126]], "Se": [[11.088, 3.573, 7.476], [8.946, 2.678, 4.443], [4.128, 9.41, 5.049], [8.696, 5.812, 4.313], [0.004, 5.333, 4.9], [11.99, 6.028, 1.68], [2.243, 1.364, 8.86], [0.557, 4.21, 10.264], [7.084, 8.461, 9.301], [11.168, 8.834, 4.17], [1.454, 8.997, 2.433], [9.846, 3.66, 11.147], [10.199, 7.329, 7.533], [11.263, 0.223, 8.934], [10.743, 9.243, 0.509], [4.845, 6.372, 6.356], [2.525, 2.24, 0.075], [10.367, 12.112, 4.065], [0.014, 9.72, 8.827], [7.603, 4.57, 7.922], [1.076, 11.637, 5.611], [3.263, 12.458, 2.729], [11.062, 0.73, 0.135], [7.735, 2.006, 0.517], [2.211, 11.239, 11.374], [3.461, 8.419, 9.048], [0.3, 1.823, 3.443], [7.847, 9.864, 5.898], [6.095, 5.297, 11.513], [6.568, 12.725, 3.525], [5.634, 12.04, 0.049], [5.695, 2.084, 10.298], [7.74, 11.737, 8.852]], "Si": [[5.28, 4.442, 7.513], [0.454, 4.252, 6.884], [5.267, 9.312, 3.079], [1.739, 9.322, 10.26], [2.042, 2.418, 6.814], [1.609, 5.437, 1.941], [2.571, 4.102, 11.488], [9.359, 0.761, 5.592], [12.193, 6.329, 10.53], [8.997, 0.349, 12.096], [12.674, 8.137, 0.994], [9.084, 0.59, 9.672], [11.235, 1.356, 6.92], [0.503, 1.089, 5.655]]}}, "structure_relaxed_by_dft": {"cubic_cell_side_angstrom": 12.77, "positions_angstrom": {"Ga": [[8.022, 2.743, 9.492], [7.538, 12.353, 6.501], [4.478, 11.42, 10.922], [10.615, 6.682, 5.277], [7.558, 6.34, 9.905], [3.657, 11.723, 5.162]], "Ge": [[7.964, 10.975, 12.755], [5.05, 8.977, 10.776], [7.304, 2.409, 2.918], [8.43, 11.56, 2.464], [4.371, 2.591, 5.95], [1.983, 6.616, 3.667], [12.446, 7.292, 8.511], [4.055, 10.596, 1.356], [4.827, 7.121, 12.635], [10.346, 2.889, 0.599], [4.35, 4.095, 9.83], [1.691, 5.749, 8.487], [7.637, 9.612, 3.619], [5.59, 7.155, 2.323], [9.672, 7.116, 0.745], [5.164, 0.329, 6.554], [8.096, 7.358, 2.765], [0.898, 11.902, 2.924], [4.336, 5.694, 3.984], [10.446, 10.22, 5.928], [4.5, 3.217, 3.488], [4.491, 0.286, 8.955], [2.153, 3.099, 2.384], [2.557, 6.155, 12.598], [0.928, 7.761, 11.856], [9.719, 6.123, 11.165]], "Se": [[11.247, 3.588, 7.175], [9.307, 2.643, 4.358], [4.161, 9.373, 5.125], [8.59, 5.716, 4.349], [0.172, 5.363, 4.903], [11.863, 6.129, 1.819], [2.193, 1.326, 8.862], [0.364, 4.263, 10.27], [6.982, 8.56, 9.462], [11.096, 8.669, 4.166], [1.504, 8.841, 2.748], [9.851, 3.749, 10.934], [10.276, 7.039, 7.588], [11.327, 0.384, 8.952], [10.744, 9.297, 0.496], [4.694, 6.359, 6.346], [2.552, 2.292, 0.061], [10.413, 11.98, 3.965], [12.674, 9.665, 8.817], [7.5, 4.633, 7.964], [1.132, 11.567, 5.501], [3.371, 12.516, 2.821], [11.245, 0.671, 0.01], [7.968, 2.077, 0.414], [2.045, 11.401, 11.372], [3.35, 8.541, 9.14], [0.231, 1.726, 3.355], [7.895, 9.89, 5.981], [5.941, 5.231, 11.458], [6.721, 0.107, 3.513], [5.698, 12.187, 0.154], [5.652, 2.077, 10.311], [7.696, 11.775, 8.954]], "Si": [[5.179, 4.4, 7.437], [0.68, 4.246, 6.915], [5.294, 9.41, 3.138], [1.615, 9.46, 10.305], [2.121, 2.351, 6.778], [1.407, 5.333, 1.768], [2.418, 4.113, 11.424], [9.458, 0.712, 5.483], [12.097, 6.432, 10.688], [9.112, 0.284, 12.067], [12.68, 8.222, 1.153], [9.115, 0.596, 9.663], [11.317, 1.3, 6.824], [0.609, 1.035, 5.607]]}}, "run_times": ["a learned potential's quench at 0.5 K/ps in LAMMPS, 4 melts to a run, 4 runs (400 atoms): 8,409 to 8,988 s each on 4 vCPUs (AMD EPYC).", "a learned potential's quench of 6 small cells in LAMMPS (79 atoms): 345 s on 4 vCPUs (AMD EPYC).", "r²SCAN-D3 relaxation, 6 runs (77 to 83 atoms): 91 to 182 s each on 16 vCPUs (AMD EPYC, Intel Xeon).", "r²SCAN-D3 single point, 6 runs (77 to 83 atoms): 9 to 17 s each on 16 vCPUs (AMD EPYC, Intel Xeon).", "HSE06 single point, 6 runs (77 to 83 atoms): 28 to 36 s each on 16 vCPUs (AMD EPYC)."]}